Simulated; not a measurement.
{"property": "segregation of a dopant, solute or vacancy to a planar fault", "host": "Al3Sc", "host_structure": "L1₂", "fault": "superlattice intrinsic stacking fault on (1 1 1), with a shift of 1/3[-1 -1 2]", "guest": "Hf on a site of Al", "series": ["Guests on sites of Al at the superlattice intrinsic stacking fault on (1 1 1), with a shift of 1/3[-1 -1 2] in L1₂ Al3Sc"], "definition": "A segregation energy is that of the cell with the guest at a site, less that with it at the reference, 10.6 Å from the fault's middle. A negative one means that the fault binds the guest.", "method": "r²SCAN, with plane waves and PAW, in a fixed periodic cell of 120 sites, in which the faults lie 24 Å apart and the guest 10.0 Å from its images. The learned potential PET-MAD, which knows no charge, relaxed 15 starts, with the guest or its neighbours pushed off each site. r²SCAN relaxed every atom, from each ideal site, keeping each start's symmetry. The plane waves faded out smoothly about a cutoff of 330 eV, with Gaussian smearing of 0.2 eV, and energies are taken to zero width. It was relaxed on 3×3×1 k-points, and its energy is on 7×7×2. The DFT code's search for lower electronic states ran on each final structure, on the coarser mesh, and included magnetic ones. PBEsol and RPBE repeated the main sites as single points on r²SCAN's structures, at 300 and 300 eV. The structures were scaled by 0.996 for PBEsol and 1.013 for RPBE, which brings the pure host to that functional's own volume. There is no spin–orbit coupling, and no vibration or temperature. Neighbours are listed out to 3.53 Å, or to 1.22 times the nearest one's distance if that is more.", "known_errors": "These segregation energies haven't been checked against measurements. Wider or longer cells, or denser k-meshes, moved the energies of ten substitutional solutes in nonmagnetic elemental metals by 0.005 eV (5%) on average, and at most by 0.02. Larger cells weren't tried in compounds. A search with three times the starts and no symmetry changed one of 13 cases drawn at random, none of them an interstitial, by over 0.01 eV. That was Ni in TiN, by 0.06, which can leave its site in several directions. A metal's expansion is an estimate, corrected by the finer mesh's stress and a guessed stiffness, and can differ by 0.05 Å from its relaxed structure's.", "segregation_energy_on_the_site_nearest_the_fault's_middle_eV": {"r2SCAN": -0.143, "PBEsol": -0.139, "RPBE": -0.105}, "agreement": "The methods agree on the sign. They span 0.038, or 29% of their mean size.", "lowest_site_near_the_fault": {"height_ang": 3.5, "segregation_energy_eV": {"r2SCAN": -0.236, "PBEsol": -0.213, "RPBE": -0.195}}, "sites": [{"height_ang": 1.16, "segregation_energy_eV": {"r2SCAN": -0.143, "PBEsol": -0.139, "RPBE": -0.105}, "r2SCAN": {"without_the_guest": {"neighbours_ang": "2 Al at 2.744, 2 Al at 2.832, 2 Al at 2.854, 2 Sc at 2.891, 1 Sc at 2.910, 1 Sc at 2.919, 2 Al at 3.036", "bader_charge_e": -0.47}, "neighbours_ang": "2 Al at 2.842, 2 Al at 2.859, 2 Al at 2.866, 1 Al at 2.911, 1 Sc at 2.915, 1 Al at 2.916, 1 Sc at 2.959, 1 Sc at 2.977, 1 Sc at 2.983", "move_off_the_site_ang": 0.19, "bader_charge_e": 0.37, "moment_muB": 0.38, "segregation_on_the_coarser_mesh_eV": -0.146}}, {"height_ang": 3.5, "segregation_energy_eV": {"r2SCAN": -0.236, "PBEsol": -0.213, "RPBE": -0.195}, "r2SCAN": {"without_the_guest": {"neighbours_ang": "2 Al at 2.854, 2 Al at 2.877, 1 Sc at 2.881, 2 Al at 2.886, 3 Sc at 2.890, 2 Al at 2.903", "bader_charge_e": -0.37}, "neighbours_ang": "2 Al at 2.816, 2 Al at 2.865, 2 Al at 2.897, 2 Al at 2.925, 3 Sc at 2.972, 1 Sc at 2.996", "move_off_the_site_ang": 0.1, "bader_charge_e": 0.37, "segregation_on_the_coarser_mesh_eV": -0.273}}, {"height_ang": 5.86, "segregation_energy_eV": {"r2SCAN": 0.001}, "r2SCAN": {"without_the_guest": {"neighbours_ang": "6 Al at 2.888, 4 Sc at 2.892, 2 Al at 2.891", "bader_charge_e": -0.43}, "neighbours_ang": "5 Al at 2.878, 3 Al at 2.883, 2 Sc at 2.972, 1 Sc at 2.980, 1 Sc at 2.990", "move_off_the_site_ang": 0.01, "bader_charge_e": 0.38, "segregation_on_the_coarser_mesh_eV": -0.025}}, {"height_ang": 8.22, "segregation_energy_eV": {"r2SCAN": -0.019}, "r2SCAN": {"without_the_guest": {"neighbours_ang": "8 Al at 2.890, 3 Sc at 2.891, 1 Sc at 2.902", "bader_charge_e": -0.42}, "neighbours_ang": "4 Al at 2.878, 2 Al at 2.883, 2 Al at 2.888, 2 Sc at 2.973, 1 Sc at 2.983, 1 Sc at 2.993", "move_off_the_site_ang": 0.01, "bader_charge_e": 0.38, "segregation_on_the_coarser_mesh_eV": -0.028}}, {"height_ang": 10.58, "role": "the reference", "stands_at_eV": 0.0, "r2SCAN": {"without_the_guest": {"neighbours_ang": "8 Al at 2.891, 4 Sc at 2.890", "bader_charge_e": -0.42}, "neighbours_ang": "5 Al at 2.880, 3 Al at 2.886, 2 Sc at 2.971, 2 Sc at 2.984", "move_off_the_site_ang": 0.0, "bader_charge_e": 0.38}}], "change_in_the_fault's_energy_for_each_percent_of_those_sites_mJ_per_m2": {"about": "It's an estimate for dilute guests spread at random, with no segregation. One part sums the energies on the 6 atomic planes of Al nearest the fault, and is uncertain by about 1.9, from the reference alone. The other is from the fault's own stress, as each per cent changes the lattice by +0.171%, taken as alike along all axes.", "r2SCAN": -18.9, "its_parts": {"from_the_sites": -12.6, "from_the_lattice": -6.3}}, "relaxation_volume_at_the_reference_from_the_cell's_pressure_r2SCAN_ang3": 11.6, "clean_fault_r2SCAN": {"energy_mJ_per_m2": 224, "expansion_along_the_normal_ang": -0.08, "volume_for_each_site_ang3": 17.03}, "perfect_crystal_r2SCAN": {"space_group": "Pm-3m (221)", "unstrained_cell_to_which_the_indices_refer": {"a_ang": 4.087, "b_ang": 4.087, "c_ang": 4.087, "alpha": 90.0, "beta": 90.0, "gamma": 90.0}, "bulk_modulus_at_fixed_shape_and_sites_GPa": 94}, "structures_r2SCAN": {"about": "The atoms are those nearest the guest, in Å from it, with z along the fault's normal.", "cell_ang": [[8.669, -5.005, 0.0], [0.0, 10.01, 0.0], [-2.89, -1.668, 23.551]], "at_a_height_of_1.16_ang": ["Hf 0.000 0.000 0.000", "Al -1.489 2.419 0.033", "Al -2.842 0.076 0.033", "Al 2.856 0.063 0.023", "Al 1.369 -2.512 0.026", "Al -0.121 1.672 -2.322", "Al -1.513 -0.735 -2.324", "Al -0.091 1.705 2.357", "Sc 1.408 -0.817 -2.419", "Al -1.526 -0.781 2.359", "Sc 1.394 -0.813 2.480", "Sc 1.390 2.633 0.008", "Sc -1.589 -2.525 0.008", "Al 2.779 1.713 2.379", "Al -0.100 -3.276 2.380", "Al -2.886 1.661 -2.307", "Al 2.865 1.663 -2.337", "Al -0.012 -3.320 -2.338", "Al -2.968 1.709 2.376", "Al -0.082 0.046 -4.712", "Al 4.242 2.452 0.029", "Al -0.007 -4.906 0.028", "Al 4.263 -0.715 -2.330", "Al 2.749 -3.341 -2.329", "Sc 4.279 -2.476 0.003", "Al 2.823 -3.295 2.377", "Al 1.343 0.899 4.756", "Al -0.111 -1.620 4.757", "Al -2.978 -3.284 2.392", "Sc -1.530 4.233 -2.295"], "at_the_reference": ["Hf 0.000 0.000 0.000", "Al -2.879 -0.005 0.000", "Al 2.879 0.011 0.009", "Al 1.430 -2.499 0.008", "Al -1.435 2.498 0.000", "Al -0.008 -1.660 -2.356", "Al 1.435 0.838 -2.358", "Al -0.003 1.661 2.358", "Al -1.441 -0.830 2.361", "Sc -1.486 -2.571 0.003", "Sc 1.483 2.574 0.002", "Sc -1.492 0.863 -2.433", "Sc 1.486 -0.861 2.443", "Al 2.862 -1.653 -2.350", "Al -2.872 1.658 2.358", "Al -2.881 -1.662 -2.367", "Al 2.874 1.667 2.374", "Al -0.001 3.327 -2.367", "Al -0.007 -3.324 2.373", "Sc 4.332 -2.500 0.003", "Al -0.003 -5.004 0.004", "Al 2.894 3.334 -2.379", "Al -2.899 -3.331 2.385", "Al 2.897 -3.347 2.369", "Al -2.902 3.350 -2.363", "Sc 1.443 -4.188 -2.367", "Sc 4.349 0.845 -2.368", "Al 0.011 1.665 -4.741", "Al -1.437 -0.843 -4.742", "Al -0.019 -1.663 4.748"]}, "run_times": ["r²SCAN relaxation of the perfect crystal, in the DFT code (4 atoms): 14 s on 8 vCPUs (AMD EPYC).", "a search of a boundary's structures on the learned potential PET-MAD (40 atoms): 38 s on 16 vCPUs (Intel Xeon).", "r²SCAN relaxation of a fault, with single points of it and of the perfect crystal, in the DFT code (40 atoms): 290 s on 16 vCPUs (AMD EPYC).", "a search of a guest's sites and forms on the learned potential PET-MAD (120 atoms): 49 s on 16 vCPUs (AMD EPYC).", "r²SCAN runs of the wide cell without a guest, in the DFT code, 2 runs (120 atoms): 82 to 127 s each on 16 vCPUs (AMD EPYC, Intel Xeon).", "r²SCAN relaxation and single point of a guest at one site, in the DFT code, 5 runs (120 atoms): 317 to 5,762 s each on 16 vCPUs (AMD EPYC, Intel Xeon).", "PBEsol search for the perfect crystal's volume, in the DFT code (4 atoms): 5 s on 8 vCPUs (AMD EPYC).", "PBEsol single points on r²SCAN's structures, in the DFT code, 3 runs (120 atoms): 306 to 627 s each on 16 vCPUs (Intel Xeon, Intel Xeon 6975P-C, Intel Xeon Platinum 8488C).", "RPBE search for the perfect crystal's volume, in the DFT code (4 atoms): 6 s on 8 vCPUs (AMD EPYC).", "RPBE single points on r²SCAN's structures, in the DFT code, 3 runs (120 atoms): 319 to 659 s each on 16 vCPUs (Intel Xeon)."]}